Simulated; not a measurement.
{"formula": "ZnCo4Se8", "space_group": "F-43m", "property": "Bader charges", "method": {"name": "r²SCAN, with Bader's analysis of the density", "program": "our DFT code", "known_error": "In our tests on over 100 crystals, our DFT code's and VASP's mean charges of an element differed by 0.01 e in the median, and by about 0.3 e at most, in perchlorates, where our DFT code's match a calculation with all the electrons."}, "notes": ["Sites are numbered by element in the order of the structure's list, and are given only where an element's atoms differ by 0.05 e or more.", "A Bader charge is not an oxidation state: in a salt it's usually smaller, and in an alloy it also counts how the atoms share the space.", "Our own script averages the atoms' charges, and gives any maximum of the density on a bond between two like atoms of a non-metal or metalloid to those atoms.", "Electrons between the atoms, as in an electride, count as an atom's unless the density has a maximum there."], "values": {"mean_charges_e": {"Zn": 0.75, "Co": 0.57, "Se": -0.38}, "charges_of_unlike_sites_e": {"Se1": -0.46, "Se2": -0.3}, "mean_basin_volumes_Å3": {"Zn": 14.7, "Co": 10.3, "Se": 24.2}}, "structure": {"cell": {"a": 9.989}, "sites": [["Zn", "4a", 0, 0, 0], ["Co", "16e", 0.3779, 0.3779, 0.3779], ["Se", "16e", 0.1386, 0.1386, 0.1386], ["Se", "16e", 0.6131, 0.6131, 0.6131]], "relaxed_in": "r²SCAN", "starting_structure": "a guess, made by putting other elements into a known structure and scaling its cell"}, "ground_state": {"method": "r²SCAN", "program": "our DFT code", "energy_above_hull_meV_per_atom": 49, "magnetic_order": "none"}, "run_times": {"this_property": ["Our DFT code, r²SCAN single point with Bader charges (13 atoms, 7×7×7 k-mesh): 59 s on 4 vCPUs (Intel Xeon)."]}}